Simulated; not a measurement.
{"title": "Diffusion of Cl through TaC, as an interstitial", "series": ["Cl in conducting carbides, between the sites", "Light impurities in TaC, between the sites"], "method": "Plane-wave PAW DFT in VASP 6.6.1, in a neutral periodic cell of the ideal crystal, of fixed size, with no spin–orbit coupling. The supercells have no spin, though PBEsol tested the guest's main structures for a moment. The learned potentials PET-OMat-S 1.0 and PET-MAD-S 1.6 proposed structures and shaped the optimiser's steps, and give none of the values. r²SCAN relaxed them with quicker settings: a coarse 2×2×2 k-mesh, a smearing of 0.2 eV, a cutoff of 400 eV, and softer PAW datasets, some with fewer semicore shells. Those also gave the guest's force constants, by central differences with the host held still. Its final energies are single points at 500 eV, with the recommended or harder datasets, on a 5×5×5 mesh in the coarse mesh's density (Harris's energy), extrapolated from a smearing of 0.1 eV to none. For those each structure was given any symmetry that it had within 0.1 Å, and stretched to those datasets' lattice, which was relaxed at 800 eV. r²SCAN+rVV10, PBEsol and RPBE gave single points at those structures on the coarse mesh, stretched to each one's own lattice (for r²SCAN+rVV10 only to first order, by the pressure), and take r²SCAN's correction for the mesh and its force constants. Each relaxed its own gases and elements.", "search": "Between them the potentials found 26 forms and tried 194 paths. r²SCAN's runs on those that could matter numbered 35 for single points, 5 for relaxations and 2 for searches for saddles. Each new saddle that converged was followed down to its ends. Twenty random cases were searched again, harder and from another seed but with the same potentials. They gave no path that was over 0.02 eV (1%) lower. The guest may push out a host atom that stays near, but the crystal has no other defect. In a real film, grain boundaries are often much faster than the lattice.", "definitions": "A migration barrier is the highest saddle of the lowest path found on which the guest can travel without end in those directions, over its lowest form. Directions are on the conventional cell's three axes. The diffusivity is a lone interstitial's, from harmonic transition-state theory for each hop found, summed over the crystal's network of them. It counts only the guest's own vibrations, and leaves out the host's, tunnelling, recrossing, expansion, melting and changes of phase. The theory fails where a barrier is under a few kT, and an error of 0.1 eV is 0.75 decades at 400 °C. The activation energy and D₀ are those of the tangent to ln D against 1/kT. The permeability is the interstitials' steady flux times a film's thickness, with 1 bar of each named gas on one side and no guest on the other. It assumes a dilute solution, surfaces in equilibrium with the gases, and that no compound of the guest forms, so under a reactive gas it's only a coefficient, to be scaled down to the guest's real activity. A relaxation volume is the defect's swelling of the crystal at a fixed shape: the rise in the cell's pressure times its volume, over the bulk modulus for an even scaling of the perfect crystal. A free crystal's can differ much where the crystal is anisotropic or its atoms shift under pressure, and a small one even in sign. The strain energy is roughly what the even swelling would release, and hasn't been taken off.", "known_errors": "We found no sound measurement for this sort of guest and host, so these values are unchecked. In tests, a still finer mesh moved barriers by up to 0.04 eV (3%) in eight cases, harder datasets at 600 eV by up to 0.01 eV (1%) in six, and a self-consistent density by as much in five. The fine mesh's own correction can be 0.2 eV (about 10%), so the path that the coarse one chose may not be quite the lowest. The cell's size wasn't tested. Relaxation volumes come from the coarse mesh, and were up to 12% off for five interstitials, and probably about 20% for copper's vacancy, though one doubtful test gave 50%. A hop that seemed to lie well under the highest had only one single point, which can miss its top.", "doubts": ["Some of these results are doubtful; see the notes after them."], "host": {"name": "TaC", "structure": "rock salt", "space_group": "Fm-3m (225)", "r²SCAN lattice constants, Å": [4.467, 4.467, 4.467], "r²SCAN bulk modulus, under a uniform stretch with no relaxation, GPa": 339, "supercell": "128 sites, about 13 Å or more from their images", "formation energy, eV per atom": {"r²SCAN": -0.72, "r²SCAN+rVV10": -0.72, "PBEsol": -0.67, "RPBE": -0.64}, "r²SCAN mean Bader charges, e": {"Ta": 1.94, "C": -1.94}}, "traps": "In r²SCAN, the C vacancy binds this guest by 5.51 eV. In r²SCAN, the Ta vacancy binds this guest by 4.39 eV. That vacancy isn't a plain one: with the guest a host atom leaves its site. With vacancies in equilibrium, r²SCAN has at most about 10^-36 of the guests as interstitials at 400 °C. So a measured diffusivity would be that much lower, unless the guest moves faster with vacancies, which wasn't calculated. Such traps lower the effective diffusivity, but not the steady permeation by interstitials.", "values": {"migration barrier in all three dimensions, eV": {"static": {"r²SCAN": 3.65, "r²SCAN+rVV10": 3.62, "PBEsol": 3.25, "RPBE": 3.3}, "with zero-point energies": {"r²SCAN": 3.65, "r²SCAN+rVV10": 3.63, "PBEsol": 3.25, "RPBE": 3.3}}, "agreement": "r²SCAN, r²SCAN+rVV10, PBEsol and RPBE put the lowest static barrier from 3.25 to 3.65 eV, a spread of 11% of r²SCAN's value.", "diffusivity": {"log₁₀ D, with D in m²/s": {"100 °C": {"r²SCAN": -56.8, "r²SCAN+rVV10": -56.5, "PBEsol": -51.4, "RPBE": -52.1}, "400 °C": {"r²SCAN": -34.8, "r²SCAN+rVV10": -34.6, "PBEsol": -31.8, "RPBE": -32.2}, "800 °C": {"r²SCAN": -24.6, "r²SCAN+rVV10": -24.5, "PBEsol": -22.7, "RPBE": -23.0}}, "activation energy at 400 °C, eV": {"r²SCAN": 3.66, "r²SCAN+rVV10": 3.63, "PBEsol": 3.25, "RPBE": 3.3}, "log₁₀ D₀ at 400 °C, with D₀ in m²/s": {"r²SCAN": -7.4, "r²SCAN+rVV10": -7.4, "PBEsol": -7.4, "RPBE": -7.4}}, "log₁₀ of the permeability, in atoms m⁻¹ s⁻¹": {"under Cl₂": {"100 °C": {"r²SCAN": -141.9, "r²SCAN+rVV10": -140.2, "PBEsol": -138.2, "RPBE": -142.0}, "400 °C": {"r²SCAN": -70.9, "r²SCAN+rVV10": -69.9, "PBEsol": -68.8, "RPBE": -70.9}, "800 °C": {"r²SCAN": -37.9, "r²SCAN+rVV10": -37.3, "PBEsol": -36.6, "RPBE": -37.9}}, "under HCl and H₂": {"100 °C": {"r²SCAN": -155.2, "r²SCAN+rVV10": -153.4, "PBEsol": -151.0, "RPBE": -154.4}, "400 °C": {"r²SCAN": -78.4, "r²SCAN+rVV10": -77.4, "PBEsol": -76.1, "RPBE": -78.0}, "800 °C": {"r²SCAN": -42.8, "r²SCAN+rVV10": -42.2, "PBEsol": -41.3, "RPBE": -42.5}}}}, "the lowest form, in r²SCAN": {"form": "The guest is on a site of C, 0.15 Å from its centre. An atom of C (2.4 Å from the guest) lies off the sites, or shares one.", "guest's nearest atoms' distances, Å": {"C": [2.41, 3.0, 3.08, 3.08, 3.08, 3.08], "Ta": [2.43, 2.43, 2.5, 2.5, 2.64, 2.64]}, "guest's Bader charge, e": -0.83, "guest's Bader volume, Å³": 14.7, "quanta of the guest's vibrations, meV": [36, 39, 45], "relaxation volume, Å³": 22.3, "strain energy of the fixed cell, eV": 0.37, "atoms around the guest (x y z from it, Å)": "C 0.00 -1.70 -1.70; Ta 0.00 -0.09 2.43; Ta 0.00 2.43 -0.09; Ta -2.50 -0.11 -0.11; Ta 2.50 -0.11 -0.11; Ta 0.00 -2.64 0.09; Ta 0.00 0.09 -2.64; C 0.00 2.12 2.12; C 2.22 -0.11 2.13; C -2.22 2.13 -0.11; C 2.22 2.13 -0.11; C -2.22 -0.11 2.13; C 0.00 2.19 -2.34; C 0.00 -2.34 2.19; C 2.24 -2.34 -0.07; C -2.24 -0.07 -2.34; C 2.24 -0.07 -2.34; C -2.24 -2.34 -0.07"}, "the highest saddle for travel in all three dimensions, in r²SCAN": {"on a hop in which": "the guest moves 1.32 Å", "form": "The guest lies 1.48 Å from the nearest site, which is one of C.", "guest's nearest atoms' distances, Å": {"C": [1.89, 2.33, 2.33, 2.33], "Ta": [2.23, 2.23, 2.23]}, "guest's Bader charge, e": -0.63, "guest's Bader volume, Å³": 11.4, "quanta of the guest's vibrations across the path, meV": [61, 61], "relaxation volume, Å³": 22.1, "strain energy of the fixed cell, eV": 0.36, "atoms around the guest (x y z from it, Å)": "C 1.09 -1.09 1.09; Ta -1.68 -1.04 1.04; Ta 1.04 -1.04 -1.68; Ta 1.04 1.68 1.04; C -1.51 -0.94 -1.51; C -1.51 1.51 0.94; C 0.94 1.51 -1.51; Ta -1.43 1.43 -1.43; Ta 0.90 -3.17 0.90; Ta 0.90 -0.90 3.17; Ta 3.17 -0.90 0.90"}, "path": {"about": "These hops can be repeated without end, with any steps between forms that differ by under 0.35 Å, which are taken to have no barrier and aren't listed. Energies here are r²SCAN's with the quicker settings, which can be 0.1 eV or more off, over form A, which is the lowest. A form with no energy wasn't fully relaxed in DFT, and its shape may be a learned potential's.", "forms": {"A": {"energy, eV": 0.0, "form": "The guest is on a site of C, 0.15 Å from its centre. An atom of C (2.4 Å from the guest) lies off the sites, or shares one.", "guest's nearest atoms' distances, Å": {"C": [2.41, 3.0, 3.08, 3.08, 3.08, 3.08], "Ta": [2.43, 2.43, 2.5, 2.5, 2.64, 2.64]}}, "B": {"energy, eV": 0.24, "form": "The guest is on a site of C, 0.26 Å from its centre. An atom of C (2.5 Å from the guest) lies off the sites, or shares one.", "guest's nearest atoms' distances, Å": {"Ta": [2.41, 2.41, 2.41, 2.59, 2.59, 2.69], "C": [2.49, 2.95, 2.96, 2.96, 3.12, 3.12]}}, "C": {"energy, eV": null, "form": "The guest is on a site of C, 0.62 Å from its centre. An atom of C (1.7 Å from the guest) lies off the sites, or shares one.", "guest's nearest atoms' distances, Å": {"C": [1.68]}}, "D": {"energy, eV": null, "form": "The guest lies 1.93 Å from the nearest site, which is one of Ta.", "guest's nearest atoms' distances, Å": {"C": [2.18, 2.18, 2.18, 2.19], "Ta": [2.26, 2.26, 2.26, 2.26]}}}, "hops": [{"from": "A", "to": "B", "top, eV": null, "note": "No saddle was shown to join these forms. The path is a learned potential's or a straight one, which DFT checked only by single points."}, {"from": "B", "to": "C", "top, eV": null, "note": "No saddle was shown to join these forms. The path is a learned potential's or a straight one, which DFT checked only by single points."}, {"from": "C", "to": "D", "in which": "the guest moves 1.32 Å", "top, eV": 3.64}, {"from": "D", "to": "C", "in which": "the guest moves 1.32 Å", "top, eV": 3.64}, {"from": "C", "to": "B", "top, eV": null, "note": "No saddle was shown to join these forms. The path is a learned potential's or a straight one, which DFT checked only by single points."}, {"from": "B", "to": "A", "top, eV": null, "note": "No saddle was shown to join these forms. The path is a learned potential's or a straight one, which DFT checked only by single points."}]}, "notes_on_the_results": {"doubts": ["The fixed cell holds 0.37 eV of strain with the lowest interstitial, and in a larger one its energy would probably be lower by half of that or more.", "The fixed cell holds 0.36 eV of strain with the highest saddle, and in a larger one its energy would probably be lower by half of that or more.", "So high a barrier has many rival paths, and may be too high."]}, "run_times": ["a perfect crystal, relaxed in r²SCAN in VASP, 4 runs (1 to 2 atoms): 60 to 200 s each on 32 vCPUs (AMD EPYC).", "a perfect crystal, relaxed in PBEsol in VASP, 3 runs (1 to 2 atoms): 45 to 65 s each on 32 vCPUs (AMD EPYC, Intel Xeon).", "a perfect crystal, relaxed in RPBE in VASP, 3 runs (1 to 2 atoms): 35 to 79 s each on 32 vCPUs (AMD EPYC, Intel Xeon).", "a perfect crystal, relaxed in r²SCAN+rVV10 in VASP, 3 runs (1 to 2 atoms): 43 to 73 s each on 32 vCPUs (AMD EPYC).", "a reference gas, relaxed in r²SCAN in VASP, with its vibrations, 3 runs (2 atoms): 197 to 272 s each on 16 vCPUs (AMD EPYC).", "a reference gas, relaxed in PBEsol in VASP, with its vibrations, 3 runs (2 atoms): 118 to 195 s each on 16 vCPUs (AMD EPYC).", "a reference gas, relaxed in RPBE in VASP, with its vibrations, 3 runs (2 atoms): 90 to 118 s each on 16 vCPUs (AMD EPYC).", "a reference gas, relaxed in r²SCAN+rVV10 in VASP, with its vibrations, 3 runs (2 atoms): 550 to 918 s each on 16 vCPUs (AMD EPYC).", "single points in r²SCAN and r²SCAN+rVV10 in VASP, with Bader charges by critic2, and r²SCAN's levels on the fine mesh, 3 runs (128 to 129 atoms): 4,451 to 6,642 s each on 32 vCPUs (AMD EPYC, Intel Xeon).", "a PBEsol single point in VASP, on the coarse mesh, 3 runs (128 to 129 atoms): 686 to 982 s each on 16 vCPUs (AMD EPYC, Intel Xeon).", "a RPBE single point in VASP, on the coarse mesh, 3 runs (128 to 129 atoms): 860 to 1,470 s each on 16 vCPUs (AMD EPYC, Intel Xeon).", "a search for forms and paths with the learned potential PET-OMat-S 1.0, which only proposes structures (129 atoms): 2,103 s on 8 vCPUs (Intel Xeon).", "a search for forms and paths with the learned potential PET-MAD-S 1.6, which only proposes structures (129 atoms): 9,908 s on 8 vCPUs (AMD EPYC).", "the choice of the next runs, with any further paths from the learned potential PET-OMat-S 1.0, 4 runs: 7 to 13 s each on 4 vCPUs (AMD EPYC, Intel Xeon).", "a r²SCAN single point in VASP, to screen a proposed structure, 35 runs (129 atoms): 489 to 1,235 s each on 16 vCPUs (AMD EPYC, Intel Xeon).", "a r²SCAN relaxation in VASP, with the guest's force constants, 5 runs (129 atoms): 1,615 to 6,039 s each on 32 vCPUs (AMD EPYC, Intel Xeon).", "a r²SCAN search for a saddle in VASP, with the guest's force constants and a descent to its ends (129 atoms): 1,484 s on 32 vCPUs (AMD EPYC).", "a r²SCAN search for a saddle in VASP, from an elastic band, with the guest's force constants and a descent to its ends (129 atoms): 12,836 s on 32 vCPUs (AMD EPYC).", "PBEsol single points in VASP, with and without spin, 2 runs (129 atoms): 2,285 to 2,493 s each on 16 vCPUs (AMD EPYC)."]}